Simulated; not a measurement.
{"material": "I4₁md TaP(101) on R-3m CuGaO₂(11-20)", "family": "metals on semiconductors and insulators", "design": {"substrate": "CuGaO2", "film": "TaP", "fit": 1}, "method": "One abrupt interface between two stoichiometric slabs in vacuum, at 0 K, with the film strained to the substrate. Indices are on the axes of each space group's standard setting. Each crystal was relaxed beforehand in r²SCAN+rVV10 in VASP. The learned potential PET-MAD ranked its faces and endings, and with D3 chose the arrangement, and but for magnetic metals and some other magnets set the film's thinning and inner displacements and each slab's far face, which DFT holds as they are. r²SCAN+rVV10 in our DFT code (PAW, 480 eV, dipole correction) relaxed up to 6 Å on each side of the interface, and the same atoms of each slab alone, for up to three pairs of endings. The values are those of the pair with the highest work of separation less the cost of its two cuts, which is the potential's less what the bare slabs gain in DFT. Band edges are those of the unstrained bulk crystals in HSE06, plus any spin–orbit shift from r²SCAN in VASP, lined up by the atoms' potentials in each slab's middle, and followed to the interface along any field there.", "check_against_measurements": {"summary": "The barriers were compared with published measurements on 249 pairs, whatever face was measured and with a pair's two barriers related by its measured gap, and were 0.45 eV off for electrons and 0.53 for holes (root mean square), with the largest misses on wide gaps. Their differences between two substrates under one metal beat predicting none, though for electrons only narrowly without the gaps of over 5 eV, but those between two metals on one substrate didn't: they were 0.44 eV off against 0.38, though 70% of those measured at 0.2 eV or more had the right sign. The works were compared with those of 62 pairs, mostly from liquid drops on ceramics or glass and then raised by 28% (the median by which the solid metals' calculated surface energies exceed their liquids' measured surface tensions), and were 0.76 J/m² too high on average, most of all on nitrides, SiC and diamond, and their differences were worse than predicting none (1.04 against 0.54 J/m²). The dipole is unchecked. Where two metals' barriers were calculated to differ by 0.65 eV or more, the measured difference was typically a third of that, so a ranking of metals is the calculation's, and may not hold in real contacts. The 25 electron barriers that were calculated at 0.6 eV or less, with 1.5 eV or more for holes, were 0.5 eV too low on average. About a fifth of the library was added after this comparison: most of its magnets, ordered alloys and semimetals, every crystal of over 24 atoms, and those with Pr, Nd or a noble gas. Eleven electron barriers with those metals, seven of them Cr's, were then 0.77 eV off, or 0.43 without Cr on BN, which was 2.2 eV too low. Three more were stopped unfinished.", "properties": {"electron barrier": {"bar": "missed, with an error in a change of substrate of 0.63 eV, against a bar of 0.40 and 1.31 for predicting no change", "least_change_taken_as_resolved": "0.65 eV"}, "hole barrier": {"bar": "missed, with an error in a change of substrate of 0.80 eV, against a bar of 0.40 and 1.71 for predicting no change", "least_change_taken_as_resolved": "0.8 eV"}}, "failed": {"a barrier's change between two metals on one substrate": "an error of 0.44 eV, against a bar of 0.40 and 0.38 for predicting no change", "work of separation": "an error in a change of 1.04 J/m², against a bar of 0.45 and 0.54 for predicting no change"}}, "known_limit": "Against measurements of liquid metals on crystals with a gap, this method's works of separation did worse than predicting no change. They are those of ideal, clean faces, and can be many times the measured ones, above all on diamond, SiC and nitrides. Our DFT code often warns that a k-mesh, which is shifted off Γ, lacks the crystal's symmetry. For 107 bulk crystals with that warning, the HSE06 gaps were within 0.1 eV of VASP's. Its effect on the slabs is untested.", "warnings": ["Nothing tests how far the two crystals would react in time, or whether this interface could be grown. Other faces, endings or oxygen contents can give very different values."], "caution": "Some of these results are doubtful; see the notes after them.", "substrate": {"formula": "CuGaO2", "space_group": "R-3m", "lattice_lengths_A": [2.96, 2.96, 17.18], "face": "(11-20)", "cells_in_the_ending": 1, "outer_planes_before_relaxing": "CuGaO₂, CuGaO₂ at 1.5 Å, CuGaO₂ at 3.0 Å", "on_the_relaxed_bare_face": "each element's outermost atom lies at a depth of 0.0 Å for O, 0.1 Å for Cu and 0.2 Å for Ga", "hse06_gap_eV": 2.44, "r2scan_rvv10_gap_without_spin_orbit_coupling_eV": 1.27, "spin_orbit_coupling_included": true, "bare_ionisation_energy_eV": 5.54, "bare_electron_affinity_eV": 3.1}, "film": {"formula": "TaP", "space_group": "I4_1md", "lattice_lengths_A": [3.318, 3.318, 11.35], "face": "(101)", "cells_in_the_ending": 1, "outer_planes_before_relaxing": "P, Ta at 0.5 Å, Ta at 1.3 Å, P at 2.4 Å", "on_the_relaxed_bare_face": "each element's outermost atom lies at a depth of 0.0 Å for P and 0.6 Å for Ta", "note": "The lattice lengths are the unstrained crystal's, and the bare levels the strained film's.", "bare_work_function_eV": 4.65}, "fit": "3 cells of TaP(101) on 2 of CuGaO₂(11-20), with [11-1] along [1-10-1], in 58.7 Å² and 168 atoms; the film is strained by +3.0% and −3.1% in the plane and +0.1% along its normal", "values": {"electron_barrier_eV": 0.59, "hole_barrier_eV": 1.85, "work_of_separation_J_per_m2": 1.98, "shortest_distance_across_A": 1.72, "interface_dipole_eV": 0.96}, "standard_errors": {}, "definitions": {"electron_barrier_eV": "The substrate's conduction edge less the Fermi level.", "hole_barrier_eV": "The Fermi level less the substrate's valence edge.", "work_of_separation_J_per_m2": "The energy to part the interface into two relaxed slabs, with the film still strained.", "shortest_distance_across_A": "The shortest distance between an atom of the substrate and one of the film.", "interface_dipole_eV": "How far joining raises the film's levels against the substrate's, from where a common vacuum level puts them."}, "search": ["the learned potential PET-MAD, with D3's dispersion, relaxed 32 placings of 2 pairs of endings, and has a work of separation of 2.02 J/m² for this one", "CuGaO₂ ends, before relaxing and in one cell of its face, in CuGaO₂, CuGaO₂ at 1.5 Å, CuGaO₂ at 3.0 Å", "TaP ends, before relaxing and in one cell of its face, in P, Ta at 0.5 Å, Ta at 1.3 Å, P at 2.4 Å"], "other_endings": ["in the same DFT with TaP ending in P, P at 0.8 Å, Ta at 1.3 Å, Ta at 2.1 Å, which ranks 1.07 J/m² behind: electron barrier 1.47 eV, hole barrier 0.97 eV, dipole +1.08 eV and work of separation 1.10 J/m², with a bare work function of 5.65 eV for TaP and P–Cu nearest across (its joined cell's furthest atom, of Cu, moved 0.31 Å)"], "bonding": "shortest distance across 1.72 Å (P–O, the film's atom first); contacts within 1.17 times their covalent radii and 0.7 Å of both atoms' shortest: P–O 1.7 per nm² at 1.72 Å, Ta–O 8.5 per nm² at 2.06–2.76 Å, P–Cu 3.4 per nm² at 2.45–2.75 Å, Ta–Ga 5.1 per nm² at 2.57–3.21 Å, Ta–Cu 3.4 per nm² at 2.73–2.77 Å", "structure": {"cell_A": [[1.709, 5.727, 0.0], [-10.254, 0.0, 0.0], [0.0, 0.0, 48.0]], "symbols": "Cu Ga O O Cu Ga O O Cu Ga O O Cu Ga O O Cu Ga O O Cu Ga O O Cu Ga O O Cu Ga O O Cu Ga O O Cu Ga O O Cu Ga O O Cu Ga O O Cu Ga O O Cu Ga O O Cu Ga O O Cu Ga O O Cu Ga O O Cu Ga O O Cu Ga O O Cu Ga O O Cu Ga O O Cu Ga O O Cu Ga O O Cu Ga O O Cu Ga O O Cu Ga O O Cu Ga O O Cu Ga O O Cu Ga O O Cu Ga O O P Ta Ta P P Ta Ta P P Ta Ta P P Ta Ta P P Ta Ta P P Ta Ta P P Ta Ta P P Ta Ta P P Ta Ta P P Ta Ta P P Ta Ta P P Ta Ta P", "substrate_atoms": 120, "positions_from_the_learned_potential_A": [[-3.42, 5.72, 7.16], [-1.71, 2.86, 7.23], [-3.24, 3.86, 7.02], [-0.18, 1.85, 7.03], [-0.86, 5.72, 8.64], [-4.27, 2.86, 8.4], [-0.8, 3.89, 8.56], [-2.62, 1.83, 8.57], [-3.41, 5.72, 10.0], [-1.71, 2.86, 10.04], [-3.4, 3.87, 9.99], [-0.01, 1.86, 9.99], [-0.85, 5.73, 11.49], [-4.27, 2.86, 11.45], [-0.85, 3.88, 11.49], [-2.57, 1.85, 11.49], [-5.13, 0.0, 12.95], [-1.71, 2.86, 12.95], [-3.42, 3.88, 12.95], [0.0, 1.85, 12.95], [-2.56, 0.0, 14.43], [-4.27, 2.86, 14.43], [-0.85, 3.88, 14.43], [-2.56, 1.85, 14.43], [-5.13, 0.0, 15.91], [-1.71, 2.86, 15.91], [-3.42, 3.88, 15.91], [0.0, 1.85, 15.91], [-2.56, 0.0, 17.39], [-4.27, 2.86, 17.39], [-0.85, 3.88, 17.39], [-2.56, 1.85, 17.39], [-5.13, 0.0, 18.87], [-1.71, 2.86, 18.87], [-3.42, 3.88, 18.87], [0.0, 1.85, 18.87], [-2.56, 0.0, 20.35], [-4.27, 2.86, 20.35], [-0.85, 3.88, 20.35], [-2.56, 1.85, 20.35], [-5.13, 0.0, 21.83], [-1.71, 2.86, 21.83], [-3.42, 3.88, 21.83], [0.0, 1.85, 21.83], [-2.55, 0.02, 23.26], [-4.28, 2.87, 23.3], [-0.85, 3.9, 23.27], [-2.57, 1.87, 23.34], [-3.49, 5.71, 24.67], [-1.71, 2.93, 24.75], [-3.46, 3.88, 24.82], [-0.01, 1.87, 24.77], [-2.36, 0.09, 26.69], [-4.34, 2.66, 26.32], [-0.73, 4.0, 26.03], [-2.58, 2.02, 26.34], [-3.01, 5.12, 27.09], [-1.6, 3.14, 27.62], [-3.9, 3.28, 28.83], [-0.07, 2.06, 27.72], [-8.54, 5.72, 7.16], [-6.84, 2.86, 7.23], [-8.36, 3.86, 7.02], [-5.31, 1.85, 7.03], [-5.98, 5.72, 8.64], [-9.4, 2.86, 8.4], [-5.92, 3.89, 8.56], [-7.75, 1.83, 8.57], [-8.54, 5.72, 10.0], [-6.84, 2.86, 10.04], [-8.53, 3.87, 9.99], [-5.14, 1.86, 9.99], [-5.98, 5.73, 11.49], [0.85, 2.86, 11.45], [-5.98, 3.88, 11.49], [-7.69, 1.85, 11.49], [-10.25, 0.0, 12.95], [-6.84, 2.86, 12.95], [-8.54, 3.88, 12.95], [-5.13, 1.85, 12.95], [-7.69, 0.0, 14.43], [-9.4, 2.86, 14.43], [-5.98, 3.88, 14.43], [-7.69, 1.85, 14.43], [-10.25, 0.0, 15.91], [-6.84, 2.86, 15.91], [-8.54, 3.88, 15.91], [-5.13, 1.85, 15.91], [-7.69, 0.0, 17.39], [-9.4, 2.86, 17.39], [-5.98, 3.88, 17.39], [-7.69, 1.85, 17.39], [-10.25, 0.0, 18.87], [-6.84, 2.86, 18.87], [-8.54, 3.88, 18.87], [-5.13, 1.85, 18.87], [-7.69, 0.0, 20.35], [-9.4, 2.86, 20.35], [-5.98, 3.88, 20.35], [-7.69, 1.85, 20.35], [-10.25, 0.0, 21.83], [-6.84, 2.86, 21.83], [-8.54, 3.88, 21.83], [-5.13, 1.85, 21.83], [-5.98, 5.72, 23.3], [0.86, 2.87, 23.3], [-5.98, 3.87, 23.34], [-7.69, 1.84, 23.32], [-10.22, 0.02, 24.76], [-6.84, 2.84, 24.8], [-8.49, 3.89, 24.76], [-5.14, 1.83, 24.76], [-5.99, 5.69, 26.55], [0.86, 2.91, 26.25], [-5.9, 3.78, 26.44], [-7.72, 1.87, 26.3], [-10.19, 0.19, 27.34], [-6.94, 2.81, 27.85], [-8.57, 4.0, 27.62], [-5.31, 1.34, 27.45], [-2.03, 1.01, 40.98], [-0.3, 4.69, 39.75], [-0.31, 1.45, 39.13], [-2.01, 3.27, 38.63], [-2.02, 0.2, 37.72], [-0.3, 3.65, 36.71], [-0.3, 0.59, 35.92], [-2.01, 2.35, 35.37], [-0.31, 5.0, 34.6], [-0.31, 2.74, 33.51], [1.4, 5.39, 32.72], [-1.98, 1.43, 32.15], [-0.33, 4.07, 31.36], [-0.29, 1.83, 30.2], [-2.22, 4.52, 29.68], [-2.1, 0.42, 29.02], [-5.44, 1.01, 40.98], [-3.72, 4.69, 39.75], [-3.72, 1.45, 39.13], [-5.43, 3.27, 38.63], [-5.43, 0.2, 37.72], [-3.72, 3.65, 36.71], [-3.72, 0.59, 35.92], [-5.43, 2.35, 35.37], [-3.72, 5.0, 34.6], [-3.71, 2.71, 33.55], [-2.0, 5.39, 32.77], [-5.42, 1.44, 32.2], [-3.73, 4.1, 31.55], [-3.69, 1.89, 30.39], [-5.31, 4.48, 29.74], [-5.42, 0.69, 29.04], [-8.86, 1.01, 40.98], [-7.14, 4.69, 39.75], [-7.14, 1.45, 39.13], [-8.85, 3.27, 38.63], [-8.85, 0.2, 37.72], [-7.14, 3.65, 36.71], [-7.14, 0.59, 35.92], [-8.85, 2.35, 35.37], [-7.14, 5.0, 34.6], [-7.15, 2.74, 33.52], [-5.45, 5.41, 32.76], [-8.88, 1.45, 32.15], [-7.14, 4.11, 31.42], [-7.13, 1.87, 30.38], [-8.83, 4.48, 29.61], [-8.69, 0.42, 29.11]], "relaxed_positions_A": [[-3.42, 5.72, 7.16], [-1.71, 2.86, 7.23], [-3.24, 3.86, 7.02], [-0.18, 1.85, 7.03], [-0.86, 5.72, 8.64], [-4.27, 2.86, 8.4], [-0.8, 3.89, 8.56], [-2.62, 1.83, 8.57], [-3.41, 5.72, 10.0], [-1.71, 2.86, 10.04], [-3.4, 3.87, 9.99], [-0.01, 1.86, 9.99], [-0.85, 5.73, 11.49], [-4.27, 2.86, 11.45], [-0.85, 3.88, 11.49], [-2.57, 1.85, 11.49], [-5.13, 0.0, 12.95], [-1.71, 2.86, 12.95], [-3.42, 3.88, 12.95], [0.0, 1.85, 12.95], [-2.56, 0.0, 14.43], [-4.27, 2.86, 14.43], [-0.85, 3.88, 14.43], [-2.56, 1.85, 14.43], [-5.13, 0.0, 15.91], [-1.71, 2.86, 15.91], [-3.42, 3.88, 15.91], [0.0, 1.85, 15.91], [-2.56, 0.0, 17.39], [-4.27, 2.86, 17.39], [-0.85, 3.88, 17.39], [-2.56, 1.85, 17.39], [-5.13, 0.0, 18.87], [-1.71, 2.86, 18.87], [-3.42, 3.88, 18.87], [0.0, 1.85, 18.87], [-2.56, 0.0, 20.35], [-4.27, 2.86, 20.35], [-0.85, 3.88, 20.35], [-2.56, 1.85, 20.35], [-5.13, 0.0, 21.83], [-1.71, 2.86, 21.83], [-3.42, 3.88, 21.83], [0.0, 1.85, 21.83], [-2.56, 0.03, 23.29], [-4.28, 2.88, 23.32], [-0.85, 3.91, 23.25], [-2.57, 1.88, 23.32], [-3.48, 5.72, 24.71], [-1.72, 2.94, 24.75], [-3.46, 3.89, 24.81], [-0.02, 1.88, 24.73], [-2.42, 0.12, 26.27], [-4.34, 2.69, 26.37], [-0.76, 4.01, 26.05], [-2.59, 2.01, 26.32], [-2.98, 5.12, 27.11], [-1.57, 3.07, 27.67], [-3.92, 3.22, 28.87], [-0.07, 1.98, 27.57], [-8.54, 5.72, 7.16], [-6.84, 2.86, 7.23], [-8.36, 3.86, 7.02], [-5.31, 1.85, 7.03], [-5.98, 5.72, 8.64], [-9.4, 2.86, 8.4], [-5.92, 3.89, 8.56], [-7.75, 1.83, 8.57], [-8.54, 5.72, 10.0], [-6.84, 2.86, 10.04], [-8.53, 3.87, 9.99], [-5.14, 1.86, 9.99], [-5.98, 5.73, 11.49], [0.85, 2.86, 11.45], [-5.98, 3.88, 11.49], [-7.69, 1.85, 11.49], [-10.25, 0.0, 12.95], [-6.84, 2.86, 12.95], [-8.54, 3.88, 12.95], [-5.13, 1.85, 12.95], [-7.69, 0.0, 14.43], [-9.4, 2.86, 14.43], [-5.98, 3.88, 14.43], [-7.69, 1.85, 14.43], [-10.25, 0.0, 15.91], [-6.84, 2.86, 15.91], [-8.54, 3.88, 15.91], [-5.13, 1.85, 15.91], [-7.69, 0.0, 17.39], [-9.4, 2.86, 17.39], [-5.98, 3.88, 17.39], [-7.69, 1.85, 17.39], [-10.25, 0.0, 18.87], [-6.84, 2.86, 18.87], [-8.54, 3.88, 18.87], [-5.13, 1.85, 18.87], [-7.69, 0.0, 20.35], [-9.4, 2.86, 20.35], [-5.98, 3.88, 20.35], [-7.69, 1.85, 20.35], [-10.25, 0.0, 21.83], [-6.84, 2.86, 21.83], [-8.54, 3.88, 21.83], [-5.13, 1.85, 21.83], [-5.99, 5.72, 23.32], [0.86, 2.87, 23.3], [-5.99, 3.87, 23.33], [-7.68, 1.84, 23.31], [-10.24, 0.02, 24.72], [-6.83, 2.85, 24.81], [-8.49, 3.89, 24.75], [-5.14, 1.84, 24.78], [-6.0, 5.69, 26.39], [0.86, 2.91, 26.23], [-5.93, 3.79, 26.44], [-7.72, 1.86, 26.28], [-10.27, 0.13, 27.3], [-6.96, 2.78, 27.85], [-8.6, 3.99, 27.64], [-5.3, 1.35, 27.48], [-2.01, 0.98, 41.05], [-0.29, 4.66, 39.83], [-0.29, 1.41, 39.21], [-2.0, 3.24, 38.7], [-2.0, 0.17, 37.8], [-0.29, 3.62, 36.78], [-0.29, 0.56, 35.99], [-2.0, 2.32, 35.45], [-0.29, 4.97, 34.67], [-0.29, 2.73, 33.58], [1.41, 5.36, 32.8], [-1.97, 1.4, 32.24], [-0.32, 4.04, 31.4], [-0.3, 1.76, 30.31], [-2.21, 4.5, 29.7], [-2.09, 0.39, 29.08], [-5.43, 0.98, 41.05], [-3.71, 4.66, 39.83], [-3.71, 1.41, 39.21], [-5.42, 3.24, 38.7], [-5.42, 0.17, 37.8], [-3.71, 3.62, 36.78], [-3.71, 0.56, 35.99], [-5.42, 2.32, 35.45], [-3.71, 4.97, 34.67], [-3.7, 2.7, 33.63], [-1.97, 5.37, 32.84], [-5.4, 1.41, 32.27], [-3.71, 4.09, 31.59], [-3.69, 1.88, 30.45], [-5.3, 4.47, 29.76], [-5.38, 0.68, 29.06], [-8.85, 0.98, 41.05], [-7.12, 4.66, 39.83], [-7.13, 1.41, 39.21], [-8.83, 3.24, 38.7], [-8.84, 0.17, 37.8], [-7.13, 3.62, 36.78], [-7.13, 0.56, 35.99], [-8.84, 2.32, 35.45], [-7.13, 4.97, 34.67], [-7.14, 2.72, 33.58], [-5.44, 5.39, 32.84], [-8.87, 1.41, 32.24], [-7.12, 4.08, 31.47], [-7.12, 1.84, 30.44], [-8.81, 4.48, 29.64], [-8.69, 0.42, 29.15]], "largest_force_eV_per_A": 0.046}, "notes_on_the_results": {"warnings": ["TaP has few states at its Fermi level, which its faces, strain or doping can therefore move, and it's calculated without spin–orbit coupling.", "The joined cell has rearranged, moving an atom of O in CuGaO₂ by 1.4 Å, and another search could end elsewhere.", "The crystals have begun to react or mix, and the values include that. These atoms have lost at least half of their shortest bonds to their own crystal, and are bonded to the other: 1 Cu of CuGaO₂ (from O to P) and 1 O of CuGaO₂ (from Ga to Ta)."]}, "run_times": ["structure search with the learned potential PET-MAD and D3 (168 atoms): 289 s on 16 vCPUs (AMD EPYC).", "r²SCAN+rVV10 potentials and edges of a bulk crystal in our DFT code (4 atoms): 4 s on 16 vCPUs (AMD EPYC).", "HSE06 band edges of a bulk crystal in our DFT code (4 atoms): 13 s on 16 vCPUs (Intel Xeon).", "r²SCAN+rVV10 relaxation of a slab in our DFT code, 5 runs (48 to 168 atoms): 64 to 1,031 s each on 16 vCPUs (Intel Xeon).", "r²SCAN+rVV10 single point of a slab in our DFT code, 3 runs (120 to 168 atoms): 174 to 755 s each on 60 vCPUs (AMD EPYC, Intel Xeon).", "r²SCAN+rVV10 single point of a slab in our DFT code, 2 runs (48 atoms): 75 to 113 s each on 16 vCPUs (Intel Xeon)."]}